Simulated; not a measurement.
{"series": "Paramagnetic Mg on a cation's site, where that cation's formal charge and the defect's charge add to +3, with S = 1/2", "what_changes": "the host or the site, and with them perhaps the atom that holds the spin", "about": "These values are gathered from the members' own records, and the series may have further members that aren't given here. A pair of members is compared in the methods that have both. The methods disagree on it if two put it in opposite orders, each by more than any stated margin, and it's otherwise too close to tell if one is within that margin. Signs are counted likewise. A percentage is null where the mean size is within the margin. Agreement between methods doesn't show that they're right.", "quantities": [{"quantity": "the isotropic hyperfine coupling of ²⁵Mg, in MHz", "methods_and_checks": ["These are calculated by DFT in VASP, in HSE06, a dielectric-dependent PBE0, r²SCAN and PBEsol, all at HSE06's static structure, with no spin–orbit coupling. Even in the hybrids, a small isotropic part can be off by tens of per cent or more for that reason, as each record's tests on radicals show. Each cell has one k-point. For the same spin density a coupling goes as 1/S. Against measured couplings, HSE06's median error in size was 7% for nuclei other than transition-metal guests' own, which passed our check, and 39% for those, which missed it: d³ and d⁵ ions were too small, and the d⁷ and d⁸ ions of Co, Ni and Cu too large."], "members": [{"member": "Mg_Al(0) in wurtzite AlN", "HSE06": 9.17, "DD-PBE0": 9.14, "r²SCAN": 6.74, "PBEsol": 3.51}, {"member": "Mg_Al(0) in α-Al₂O₃", "HSE06": 2.41, "DD-PBE0": 2.42, "r²SCAN": 1.96, "PBEsol": 1.27}, {"member": "Mg_Al(0) in θ-Al₂O₃", "note": "on site 2 of Al's 2 kinds (6 O at a mean 1.93 Å in the crystal)", "HSE06": 1.83, "DD-PBE0": 1.78, "r²SCAN": 1.69, "PBEsol": 1.46}, {"member": "Mg_B(0) in bulk hexagonal BN", "HSE06": 8.66, "DD-PBE0": 8.76, "r²SCAN": 7.02, "PBEsol": 5.59}, {"member": "Mg_B(0) in cubic BN", "HSE06": 9.72, "DD-PBE0": 9.41, "r²SCAN": 5.52, "PBEsol": 3.46}, {"member": "Mg_Ga(0) in wurtzite GaN", "note": "its spin is spread widely; perhaps not the lowest state", "HSE06": 2.27}, {"member": "Mg_Ga(0) in β-Ga₂O₃", "note": "on site 2 of Ga's 2 kinds (6 O at a mean 2.00 Å in the crystal)", "HSE06": 1.95, "DD-PBE0": 1.91, "r²SCAN": 1.95, "PBEsol": 1.8}, {"member": "Mg_Ge(-1) in quartz-type GeO₂"}, {"member": "Mg_Hf(-1) in Hf₀.₅Zr₀.₅O₂ in hafnia's polar orthorhombic form, with Hf and Zr in alternate (001) planes", "note": "a small coupling of Zr is rough", "HSE06": 2.68, "DD-PBE0": 2.63, "r²SCAN": 2.62, "PBEsol": 2.53}, {"member": "Mg_Hf(-1) in monoclinic HfO₂", "note": "never the lowest charge", "HSE06": 1.96, "DD-PBE0": 1.95, "r²SCAN": 1.96, "PBEsol": 1.95}, {"member": "Mg_Hf(-1) in polar orthorhombic HfO₂", "note": "its own record has a further note; never the lowest charge", "HSE06": 2.64, "DD-PBE0": 2.6, "r²SCAN": 2.58, "PBEsol": 2.47}, {"member": "Mg_In(0) in bixbyite In₂O₃", "note": "on site 2 of In's 2 kinds (6 O at a mean 2.19 Å in the crystal); perhaps not the lowest state", "HSE06": 4.76, "DD-PBE0": 4.63, "r²SCAN": 3.72, "PBEsol": 3.1}, {"member": "Mg_Si(-1) in α-quartz SiO₂", "HSE06": 2.96, "DD-PBE0": 2.51, "r²SCAN": 3.37, "PBEsol": 3.35}, {"member": "Mg_Si(-1) in β-Si₃N₄", "HSE06": 2.72, "DD-PBE0": 2.71, "r²SCAN": 2.6, "PBEsol": 2.15}, {"member": "Mg_Sn(-1) in rutile SnO₂", "HSE06": 1.53, "DD-PBE0": 1.51, "r²SCAN": 1.59, "PBEsol": 1.52}, {"member": "Mg_Ti(-1) in anatase TiO₂", "note": "never the lowest charge", "HSE06": 1.48, "DD-PBE0": 1.45, "r²SCAN": 1.47, "PBEsol": 1.48}, {"member": "Mg_Ti(-1) in rutile TiO₂", "note": "never the lowest charge", "HSE06": 2.21, "DD-PBE0": 2.1, "r²SCAN": 2.17, "PBEsol": 1.8}, {"member": "Mg_Ti(-1) in tetragonal SrTiO₃", "note": "its own record has a further note; never the lowest charge", "HSE06": 0.69, "DD-PBE0": 0.64, "r²SCAN": 0.66, "PBEsol": 0.36}, {"member": "Mg_Zr(-1) in monoclinic ZrO₂", "note": "a small coupling of Zr is rough; never the lowest charge", "HSE06": 1.99, "DD-PBE0": 1.97, "r²SCAN": 2.0, "PBEsol": 2.0}]}, {"quantity": "the net spin in the space that is nearer to the guest than to any other atom, in electrons", "methods_and_checks": ["These are calculated by DFT in VASP, in HSE06, a dielectric-dependent PBE0, r²SCAN and PBEsol, all at HSE06's static structure, with no spin–orbit coupling. Even in the hybrids, a small isotropic part can be off by tens of per cent or more for that reason, as each record's tests on radicals show. Each cell has one k-point. For the same spin density a coupling goes as 1/S. Against measured couplings, HSE06's median error in size was 7% for nuclei other than transition-metal guests' own, which passed our check, and 39% for those, which missed it: d³ and d⁵ ions were too small, and the d⁷ and d⁸ ions of Co, Ni and Cu too large."], "members": [{"member": "Mg_Al(0) in wurtzite AlN", "HSE06": 0.022, "DD-PBE0": 0.022, "r²SCAN": 0.019, "PBEsol": 0.018}, {"member": "Mg_Al(0) in α-Al₂O₃", "HSE06": 0.004, "DD-PBE0": 0.004, "r²SCAN": 0.003, "PBEsol": 0.003}, {"member": "Mg_Al(0) in θ-Al₂O₃", "note": "on site 2 of Al's 2 kinds (6 O at a mean 1.93 Å in the crystal)", "HSE06": -0.004, "DD-PBE0": -0.004, "r²SCAN": -0.004, "PBEsol": -0.003}, {"member": "Mg_B(0) in bulk hexagonal BN", "HSE06": 0.002, "r²SCAN": 0.003, "PBEsol": 0.007}, {"member": "Mg_B(0) in cubic BN", "HSE06": 0.026, "DD-PBE0": 0.025, "r²SCAN": 0.021, "PBEsol": 0.021}, {"member": "Mg_Ga(0) in wurtzite GaN", "note": "its spin is spread widely; perhaps not the lowest state", "HSE06": 0.0}, {"member": "Mg_Ga(0) in β-Ga₂O₃", "note": "on site 2 of Ga's 2 kinds (6 O at a mean 2.00 Å in the crystal)", "HSE06": -0.004, "DD-PBE0": -0.004, "r²SCAN": -0.005, "PBEsol": -0.003}, {"member": "Mg_Ge(-1) in quartz-type GeO₂", "HSE06": -0.009, "DD-PBE0": -0.011, "r²SCAN": -0.009, "PBEsol": -0.006}, {"member": "Mg_Hf(-1) in Hf₀.₅Zr₀.₅O₂ in hafnia's polar orthorhombic form, with Hf and Zr in alternate (001) planes", "note": "a small coupling of Zr is rough", "HSE06": -0.005, "DD-PBE0": -0.004, "r²SCAN": -0.005, "PBEsol": -0.004}, {"member": "Mg_Hf(-1) in monoclinic HfO₂", "note": "never the lowest charge", "HSE06": -0.004, "DD-PBE0": -0.004, "r²SCAN": -0.004, "PBEsol": -0.003}, {"member": "Mg_Hf(-1) in polar orthorhombic HfO₂", "note": "its own record has a further note; never the lowest charge", "HSE06": -0.005, "DD-PBE0": -0.004, "r²SCAN": -0.005, "PBEsol": -0.004}, {"member": "Mg_In(0) in bixbyite In₂O₃", "note": "on site 2 of In's 2 kinds (6 O at a mean 2.19 Å in the crystal); perhaps not the lowest state", "HSE06": -0.009, "DD-PBE0": -0.008, "r²SCAN": -0.007, "PBEsol": -0.005}, {"member": "Mg_Si(-1) in α-quartz SiO₂", "HSE06": -0.007, "DD-PBE0": -0.005, "r²SCAN": -0.008, "PBEsol": -0.006}, {"member": "Mg_Si(-1) in β-Si₃N₄", "HSE06": -0.001}, {"member": "Mg_Sn(-1) in rutile SnO₂", "HSE06": -0.004, "DD-PBE0": -0.004, "r²SCAN": -0.005, "PBEsol": -0.004}, {"member": "Mg_Ti(-1) in anatase TiO₂", "note": "never the lowest charge", "HSE06": -0.002}, {"member": "Mg_Ti(-1) in rutile TiO₂", "note": "never the lowest charge", "HSE06": -0.003, "DD-PBE0": -0.003, "r²SCAN": -0.004}, {"member": "Mg_Ti(-1) in tetragonal SrTiO₃", "note": "its own record has a further note; never the lowest charge", "HSE06": 0.003, "DD-PBE0": 0.003}, {"member": "Mg_Zr(-1) in monoclinic ZrO₂", "note": "a small coupling of Zr is rough; never the lowest charge", "HSE06": -0.004, "DD-PBE0": -0.004, "r²SCAN": -0.004, "PBEsol": -0.003}]}]}